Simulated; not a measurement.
{"formula": "PbAs2O6", "space_group": "P6_3/mcm", "property": "band gap", "method": {"name": "HSE06, without phonons or spin–orbit coupling, but for the values that name the coupling", "program": "dft", "known_error": "In our tests on 56 compounds of Tl, Pb or Bi, HSE06 without spin–orbit coupling missed the measured gap by 0.5 eV on average, and was usually too wide."}, "notes": ["The change that spin–orbit coupling makes to the gap is from HSE06 made self-consistent with it.", "In our tests on 16 gaps under 4 eV, HSE06 with the coupling was 0.2 eV narrower than measured on average, and it can be 1 eV narrower in an ionic crystal."], "structure": {"cell": {"a": 4.886, "c": 11.062}, "sites": [["Pb", "2a", 0, 0, 0.25], ["As", "4d", "1/3", "2/3", 0], ["O", "12k", 0.3838, 0, 0.0936]], "relaxed_in": "r²SCAN", "starting_structure": "a guess, made by putting other elements into another crystal's structure, and relaxing or resizing it with learned potentials"}, "values": {"band_gap_eV": 3.96, "gap_type": "indirect", "valence_top_at": "K", "conduction_bottom_at": "Γ", "least_direct_gap_eV": 4.29, "least_direct_gap_at": "Γ", "band_gap_with_spin_orbit_eV": 3.76, "least_direct_gap_with_spin_orbit_eV": 4.09}, "ground_state": {"method": "r²SCAN", "program": "dft", "energy_above_hull_meV_per_atom": 0, "band_gap_eV": 3.12, "band_gap_with_spin_orbit_eV": 2.95, "magnetic_order": "none"}, "run_times": {"this_property": ["HSE06 single point with band energies, 2 runs (18 atoms, 32 k-points): 12 s (bands at 1 k-point) and 35 s (bands at 2 k-points) on 16 vCPUs (Intel Xeon).", "HSE06+SOC single point with band energies (18 atoms, 32 k-points, bands at 1 k-point): 1.7 min on 32 vCPUs (Intel Xeon).", "Together these used 66 vCPU-minutes."]}}